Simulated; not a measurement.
{"series": "Ordered monolayers: R = octadecyl; bare α-Al₂O₃(0001); 3.41 molecules per nm²", "what_changes": "the head", "about": "These values are gathered from the members' own records, and the series may have further members that aren't given here. A pair of members is compared in the methods that have both. The methods disagree on it if two put it in opposite orders, each by more than any stated margin, and it's otherwise too close to tell if one is within that margin. Signs are counted likewise. A percentage is null where the mean size is within the margin. Agreement between methods doesn't show that they're right.", "quantities": [{"quantity": "the energy of the equation, per molecule, in eV", "members": [{"member": "R–COOH → RCOO* + H*", "rev-vdW-DF2": -3.76, "r²SCAN+rVV10": -3.83, "optB88-vdW": -4.51, "BEEF-vdW": -3.45}, {"member": "R–NH₂ → RNH₂*", "rev-vdW-DF2": -3.19, "r²SCAN+rVV10": -3.31, "optB88-vdW": -3.86, "BEEF-vdW": -2.67}, {"member": "R–OH → RO* + H*", "rev-vdW-DF2": -3.15, "r²SCAN+rVV10": -3.28, "optB88-vdW": -3.88, "BEEF-vdW": -2.63}, {"member": "R–PO(OH)₂ → RPO₃H* + H*", "note": "Protons moved as it relaxed. In each cell the molecules have given 3 to the face, where by the equation they give 2. The values are of the relaxed structure. One of the face's Al has moved by 1.9 Å under the layer, and the values include that change of the face.", "rev-vdW-DF2": -4.96, "r²SCAN+rVV10": -5.17, "optB88-vdW": -5.73, "BEEF-vdW": -4.49}, {"member": "R–SH → RS* + H*", "rev-vdW-DF2": -2.88, "r²SCAN+rVV10": -2.97, "optB88-vdW": -3.56, "BEEF-vdW": -2.4}, {"member": "R–SO₃H → RSO₃* + H*", "rev-vdW-DF2": -4.36, "r²SCAN+rVV10": -4.49, "optB88-vdW": -5.15, "BEEF-vdW": -4.01}], "agreement": {"margin": 0.1, "r²SCAN+rVV10 against rev-vdW-DF2": {"on_each_member's_sign": {"agree": 6, "disagree": 0}, "on_each_pair's_order": {"agree": 14, "disagree": 0, "too_close_to_tell": 1}, "mean_difference": -0.125, "mean_absolute_difference_as_percent_of_the_mean_size": 3.4, "mean_absolute_difference_in_changes_between_members_as_percent_of_their_mean_size": 5.7}, "optB88-vdW against rev-vdW-DF2": {"on_each_member's_sign": {"agree": 6, "disagree": 0}, "on_each_pair's_order": {"agree": 14, "disagree": 0, "too_close_to_tell": 1}, "mean_difference": -0.732, "mean_absolute_difference_as_percent_of_the_mean_size": 19.7, "mean_absolute_difference_in_changes_between_members_as_percent_of_their_mean_size": 6.1}, "BEEF-vdW against rev-vdW-DF2": {"on_each_member's_sign": {"agree": 6, "disagree": 0}, "on_each_pair's_order": {"agree": 14, "disagree": 0, "too_close_to_tell": 1}, "mean_difference": 0.442, "mean_absolute_difference_as_percent_of_the_mean_size": 11.9, "mean_absolute_difference_in_changes_between_members_as_percent_of_their_mean_size": 10.8}}}, {"quantity": "the change of work function, in eV"}]}